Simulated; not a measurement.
{"reaction": "WCl5 + Ga(CH3)3 → W(CH3)Cl4 + Ga(CH3)2Cl", "what": "Exchange of ligands in the gas: Cl on W changes places with CH3 on the Ga of Ga(CH3)3.", "about": "One reaction of two uncharged molecules in the gas. The first is a precursor for atomic layer or chemical vapour deposition, a fragment of one or the product of its earlier exchanges, and the other a co-reactant, etchant, by-product or radical that it may meet. Such reactions run where doses overlap, and are only analogues of those on a surface. The reaction was listed by rule, so the same pair may react faster in another way, and its molecules may never have been made. Each is taken as a monomer, though some, such as BH3 and many of Al's, dimerise. Formulas show which atoms are joined, and no multiple bonds.", "method": {"program": "PySCF 2.15.1, in Gaussian basis sets with density fitting. Elements beyond Kr have scalar-relativistic core potentials, and lighter ones no relativity.", "search": "The learned potential OrbMol-v2 searched each molecule's shapes, conformers and spins. It sought the path from random guesses with the bonds half made, and by drawing the free molecules together, and followed each saddle down on both sides. Isomers of one complex are taken to interconvert freely.", "structures": "The lowest few forms of each molecule and the lowest path's saddles were relaxed in ωB97X-D3(BJ), in def2-TZVP with def2-SVP on C and H. So were that path's intermediates, and the reactants' complex and the deepest one where the potential binds them by over 34 kJ/mol, in one whole spin. That functional also gave the harmonic vibrations (by finite differences), the dipoles, the Mayer bond orders and the Hirshfeld charges, whose free atoms are spherical, spin-restricted Hartree–Fock ones.", "energies": "Single points on those structures in def2-TZVPD, with no counterpoise correction. ωB97M-V is the main method, and each molecule has the spin that is lowest in it. Open shells are unrestricted, and so is a singlet saddle, pair's complex or molecule with a partly filled d shell, where ωB97X-D3(BJ) finds that lower. Those states were tested for stability only in that functional, from which the others start. The d⁰ molecules of Cr, Ru and Os were tested too, unless a doubt says otherwise, but are taken as open shells only where all four functionals prefer that by 8 kJ/mol or more, since exact exchange favours it. Other singlet molecules are restricted and untested. r²SCAN has no exact exchange, and usually puts barriers too low. Spin–orbit coupling is left out, but for the levels of free O, OH and halogen atoms, which are from separate first-order PBE0 runs in our DFT code.", "CCSD(T)": "On restricted Hartree–Fock orbitals with a frozen core, in def2-TZVPP, plus MP2's change on going to def2-QZVPP. It isn't extrapolated to a complete basis. Transition metals' outer s and p shells, and the d shells of Ga to Br and In to I, are correlated in these valence bases with no counterpoise correction, which overbinds their saddles and complexes (by up to 26 kJ/mol, or 39%, in a few tests in MP2).", "thermal_terms": "Ideal gases at 1 bar, of rigid rotors with unscaled harmonic vibrations, each in one conformer. The entropy of modes under about 100 cm⁻¹ is damped by Grimme's formula. All the methods share these terms.", "rates": "Transition-state theory from the free reactants over each saddle, with Eckart's tunnelling. That is in series with their meeting, as hard spheres 5 Å across, and with the products' parting, by detailed balance with such a meeting (or for a single product, with its falling apart at kT/h). They're forward rates, in the limit of high pressure, with any complex in a steady state. An error of 10 kJ/mol changes one eightfold at 300 °C. The shared entropies' error can be tenfold too, and isn't in the spread."}, "known_errors": ["Against measurements on small molecules, ωB97M-V missed three of our five marks. Its reaction enthalpies are off by 7 kJ/mol on average (8%) in 27 cases with no transition metal, which passed, and by 20 (24%) in 14 with one, which missed. Its 16 rates of abstraction are off threefold on average, which passed. Its 12 other rates are off twentyfold, and their changes between like cases by 106%, which missed. The worst are its only two of transition metals: Ti(NMe2)4 with NH3 is ten million times too slow, for no known reason, and Fe(CO)4 with H2, which changes spin, 20,000 times too fast. Its 20 activation energies are off by 7 kJ/mol (42%), which missed. In that order CCSD(T), which lacks that Ti case, is off by 6%, 16%, elevenfold, eightfold and 21%. Four more cases have no calculated rate. Nearly all the rates are of silanes and germanes, and none is of Mo, W, Ru, Rh or Ir, nor of an exchange between centres, a silylation, an addition to an oxo or a transfer of O.", "In 47 random cases with a rate, most of them small, a separate search from other random starts gave one over ten times higher in 1 (2%), by 300,000 times, and over ten times lower in 2.", "DFT refines only the potential's lowest saddle for a stage, unless that fails. "], "molecules": {"WCl5": {"spin": "doublet", "reacting_bonds": ["W–Cl 2.30 Å, order 1.10"], "charges_e": ["W +0.51"], "dipole_D": 0.77, "symmetry_number": 6}, "Ga(CH3)3": {"spin": "singlet", "reacting_bonds": ["Ga–C 1.97 Å, order 1.03"], "charges_e": ["Ga +0.52"], "dipole_D": 0.0, "symmetry_number": 6}, "W(CH3)Cl4": {"spin": "doublet", "reacting_bonds": ["W–C 2.07 Å, order 1.13"], "charges_e": ["W +0.53"], "dipole_D": 1.45, "symmetry_number": 2}, "Ga(CH3)2Cl": {"spin": "singlet", "reacting_bonds": ["Ga–Cl 2.17 Å, order 1.04"], "charges_e": ["Ga +0.53"], "dipole_D": 2.94, "symmetry_number": 2}}, "reaction_enthalpy_at_298_K_kJ_mol": {"ωB97M-V": -62.1, "PW6B95-D3(BJ)": -57.2, "PBE0-D3(BJ)": -58.4, "r²SCAN-D4": -56.2, "CCSD(T)": -58.2, "range": "5.9 kJ/mol, 10% of their mean size", "signs": "agree"}, "of_which_zero_point_kJ_mol": 2.7, "reaction_entropy_at_298_K_J_mol_K": 8.5, "ωB97M-V_reaction_free_energy_at_1_bar_kJ_mol": {"100 °C": -65.7, "200 °C": -67.3, "300 °C": -69.0, "400 °C": -70.7}, "paths": [{"whole_spin": "doublet", "tries": 64, "path": "The lowest found. A lower one may exist.", "stages": [{"no_barrier": "On the potential the free reactants can fall together into the products' complex with no barrier. ωB97X-D3(BJ) single points at 23 places on that approach, from +4 to -105 kJ/mol over those molecules in their lowest spins, show none over 4 kJ/mol, though one between two of them wouldn't show, and that functional and basis tend to bind more than ωB97M-V does."}], "lowest_complexes_found": [{"what": "the products' complex", "enthalpy_over_the_free_reactants_at_298_K_kJ_mol": {"ωB97M-V": -135.0, "PW6B95-D3(BJ)": -127.7, "PBE0-D3(BJ)": -127.9, "r²SCAN-D4": -124.1, "range": "10.9 kJ/mol, 8% of their mean size", "signs": "agree"}, "entropy_at_298_K_J_mol_K": -169.2, "parting": ["W–Cl 2.60 Å, order 0.48", "Ga–C 5.17 Å, order 0.00"], "forming": ["W–C 2.10 Å, order 1.11", "Ga–Cl 2.34 Å, order 0.56"], "other_bonds_between_the_two": ["Cl–Ga 2.42 Å, order 0.42"], "charge_on_the_first_reactants_atoms_e": -0.05, "spin_on_them": 0.95}, {"what": "the reactants' complex", "enthalpy_over_the_free_reactants_at_298_K_kJ_mol": {"ωB97M-V": -24.7, "PW6B95-D3(BJ)": -25.3, "PBE0-D3(BJ)": -24.9, "r²SCAN-D4": -25.1, "range": "0.6 kJ/mol, 2% of their mean size", "signs": "agree"}, "entropy_at_298_K_J_mol_K": -151.3, "parting": ["W–Cl 2.33 Å, order 0.94", "Ga–C 1.99 Å, order 1.00"], "forming": ["W–C 3.87 Å, order 0.04", "Ga–Cl 2.73 Å, order 0.15"], "charge_on_the_first_reactants_atoms_e": 0.21, "spin_on_them": 0.99}]}], "rates": {"no_saddle": "The methods enter only by the reaction's free energy, so their agreement says nothing of the rate's error.", "°C": [100, 200, 300, 400], "log10_rate_constant_cm3_per_molecule_and_s": {"hard spheres": [-9.6, -9.6, -9.5, -9.5]}, "ωB97M-V_log10_chance_per_collision": [0.0, 0.0, 0.0, 0.0], "ωB97M-V_limited_at_300_°C_by": "the reactants' meeting, so this is only a ceiling, and the need to line up can make the real rate far lower"}, "doubts": ["An open 5d shell has strong spin–orbit coupling, which is left out, and can move these energies by tens of kJ/mol."], "run_times": ["search over shapes, conformers and spins, with the learned potential OrbMol-v2, 4 runs (6 to 13 atoms): 19 to 28 s each on 4 vCPUs (AMD EPYC, Intel Xeon).", "ωB97X-D3(BJ) relaxations and vibrations, and single points in four functionals, in PySCF (6 atoms): 1,793 s on 16 vCPUs (AMD EPYC).", "ωB97X-D3(BJ) relaxations and vibrations, and single points in four functionals, in PySCF, 2 runs (10 to 13 atoms): 248 to 341 s each on 4 vCPUs (Intel Xeon).", "ωB97X-D3(BJ) relaxations and vibrations, and single points in four functionals, in PySCF (9 atoms): 892 s on 8 vCPUs (Intel Xeon).", "search for a reaction's path, with the learned potential OrbMol-v2 (19 atoms): 601 s on 16 vCPUs (AMD EPYC).", "ωB97X-D3(BJ) single points along a path, in PySCF (19 atoms): 5,623 s on 16 vCPUs (AMD EPYC).", "ωB97X-D3(BJ) relaxation of a complex, its vibrations, and single points in four functionals, in PySCF, 2 runs (19 atoms): 4,884 to 5,765 s each on 16 vCPUs (AMD EPYC).", "CCSD(T) in a triple-zeta basis, and MP2 in that and a quadruple-zeta one, in PySCF, 2 runs (6 to 9 atoms): 5,439 to 10,838 s each on 16 vCPUs (AMD EPYC).", "CCSD(T) in a triple-zeta basis, and MP2 in that and a quadruple-zeta one, in PySCF, 2 runs (10 to 13 atoms): 296 to 567 s each on 8 vCPUs (AMD EPYC, Intel Xeon)."]}